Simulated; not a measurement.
{"property": "local vibrational modes of a defect", "host": "α-Al₂O₃", "formula": "Al2O3", "defect": "C on a site of Al paired with Ga on a site of Al", "symbol": "C_Al–Ga_Al", "charge": "+3", "space_group_of_the_host": "R-3c", "series": ["Local modes of C on a site of Al paired with another defect, in α-Al₂O₃", "Local modes of C_Al–Ga_Al in α-Al₂O₃, by charge", "Local modes of C_Al–Ga_Al(+3) across hosts"], "method": "Every value is calculated by DFT, and not measured, in the plane-wave PAW program VASP 6.6.1, and is in the meta-GGA r²SCAN unless it's under another method's name. The cell has 80 sites, on the lattice of r²SCAN in our DFT code, with one mean-value k-point, a cutoff of 500 eV and the PAW files Al, C_GW_new, Ga_d_GW and O_GW_new. Its charge has a uniform background, and its forces no correction for that. Each run began with a rough one in PBEsol, from neutral atoms, whose mismatch in charge can set off a BRMIX warning there. The form and spin that it starts from were the lowest at this charge in HSE06, in a search of many sites, shapes and spins in our DFT code, on an earlier build, in which this charge is stable for some Fermi levels. That leaves out states whose carrier spreads into the host's bands. Such a search misses a lower form in about 4% of cases. r²SCAN relaxed that start, and moved the light atom (C#1) by ±0.02 Å along three axes. The other force constants began as the perfect supercell's in r²SCAN, with guessed springs for new bonds. Those that a local mode needs were then calculated, by further moves along it, until at least 95% of it lay along calculated moves. That analysis is by our own code. To compare methods, the screened hybrid HSE06 and the GGAs PBEsol and RPBE were each set to relax the defect in that cell, and to move it there along the highest of those modes, up to three (only the highest of a degenerate set), allowing for a small change in their shape. All keep that one lattice. Each method's own would change its values. There is no dispersion term, spin–orbit coupling, temperature or zero-point expansion of the lattice.", "lab_check": "For modes of heavier atoms, r²SCAN passed a check against 45 measured lines in semiconductors, with none in an oxide. It found no mode for one. Its harmonic values of the rest were 2.0% off on average and 9% at worst, and its changes between defects in one host were 8% off, with the right sign in 269 of the 270 that were over 3%. HSE06 was about 2% off, and PBEsol and RPBE 3 to 4% too low. Over both H and heavier atoms, 45 isotope shifts were 4.6% off. Most of the measured lines were read in abstracts, reviews and tables, and no mode in a gap of the host's bands was among them.", "known_error": "In 95 defects in oxides, nitrides and other crystals with wide gaps, a cell of about twice this size changed local modes by 0.5% on average and 2.6% at most, but for one that relaxed otherwise. A 2×2×2 k-mesh changed those of about 120 defects by 0.2% on average and 3% at most. Harder PAW files at 950 eV changed 115 defects' modes by 0.5% on average and 7% at most. Moving every atom changed three defects' by at most 0.2%. A mode near a band's edge can count as local in one cell and not in another, and one can be missed if it's weakly localised, above all in a gap, or if it lies mostly on a displaced neighbour. Under 1,000 cm⁻¹ HSE06's values, which come from its forces, are now and then rough. ", "definitions": "A local mode here lies outside the perfect crystal's phonon bands (over 1% above their top, or in a gap and 2.5% clear of them), and has at least 30% of its kinetic energy on the light atoms and their neighbours. The defect's other atoms may have modes of their own, which are given apart, and only where they were calculated and lie over 2% above the bands. The point group is that of the atoms within about 3 Å of the defect, to 0.05 Å. Modes that it makes degenerate are given as one, at their mean, since the cell's shape and its k-points can split them, and can lower the point group too. Wavenumbers are harmonic unless they're called anharmonic, and are for each element's commonest isotope. Whether a mode shows in infrared absorption or Raman scattering isn't calculated. A light atom's force constants and own wavenumbers are with every other atom held, along its three principal axes, and aren't lines of a spectrum. Its quartiles are those of the wavenumbers among which its kinetic energy along that axis is shared once all atoms move. Inside the host's bands these are rough, since they rest mostly on the perfect crystal's force constants, and are no sharp lines. A small v is a vacancy.", "notes": ["In the search this charge was not stable in r²SCAN, so it may not occur in equilibrium."], "structure_in_r²SCAN": {"shape": "One C lies 0.81 Å from a 6-fold site of Al, with 3 O at 1.29 to 1.30 Å. One Ga lies on a 6-fold site of Al, with 6 O at 1.85 to 2.30 Å. Those two atoms are 3.08 Å apart.", "point_group": "C1", "atoms_Å": {"C#1": "0.000 0.000 0.000", "O#2": "-0.658 1.110 0.042", "O#3": "1.297 0.001 0.017", "O#4": "-0.647 -1.129 -0.042", "Ga#5": "0.073 2.725 -1.426", "O#6": "-1.582 -0.049 -2.356", "O#7": "0.732 1.239 -2.310", "O#8": "-3.116 0.115 -4.276", "O#9": "0.848 -1.351 -2.370"}, "largest_force_left_eV/Å": 0.008}, "electrons_in_r²SCAN": {"net_spin_μB": 2, "moments_in_the_atoms'_spheres_μB": {"O#6": 0.55, "O#7": 0.17, "O#8": 0.18, "O#9": 0.52}, "least_gap_within_one_spin_at_the_k_point_eV": 0.42, "energies_of_other_net_spins_above_it_unrelaxed_eV": {"0 μB, with every electron paired (opposed spins weren't tried, and may lie lower)": 0.77, "4 μB": 5.07}}, "top_of_the_host's_phonon_bands_in_r²SCAN": "877 cm⁻¹, from the force constants of a perfect cell of 190 sites. Those lack the long-range field of the longest longitudinal optical waves, which may lie higher, or in a gap. Without that field a gap among the optical bands can also close, and a mode in it then isn't listed.", "local_modes": [{"r²SCAN_wavenumber_cm⁻¹": 1412, "degeneracy": 1, "lies": "61% above the host's phonon bands", "shares_of_its_kinetic_energy": {"C#1": 0.75, "O#2": 0.15, "O#3": 0.07}, "moves_for_a_longest_of_1": {"C#1": "0.71 -0.70 -0.02", "O#2": "-0.23 0.31 0.02", "O#3": "-0.25 0.05 0.00", "O#4": "-0.03 0.11 0.00"}, "changes_of_bonds_with_those_moves": {"C#1–O#2": 1.35, "C#1–O#3": -0.96, "C#1–O#4": -0.34}, "direction_of_C#1's_move": "89° from the c axis", "isotopes_in_r²SCAN": [{"change": "¹³C in place of ¹²C at C#1", "wavenumber_cm⁻¹": 1371, "shift_cm⁻¹": -41.3}, {"change": "¹⁸O in place of ¹⁶O at O#2", "wavenumber_cm⁻¹": 1401, "shift_cm⁻¹": -10.9}], "by_method_cm⁻¹": {"r²SCAN": 1412, "HSE06": 1461, "PBEsol": 1404, "RPBE": 1390}, "methods'_range_as_%_of_their_mean": 5.0}, {"r²SCAN_wavenumber_cm⁻¹": 1381, "degeneracy": 1, "lies": "57% above the host's phonon bands", "shares_of_its_kinetic_energy": {"C#1": 0.74, "O#4": 0.13, "O#3": 0.09}, "moves_for_a_longest_of_1": {"C#1": "0.70 0.71 0.04", "O#2": "-0.01 -0.13 0.00", "O#3": "-0.28 -0.07 -0.01", "O#4": "-0.18 -0.31 -0.01"}, "changes_of_bonds_with_those_moves": {"C#1–O#2": -0.36, "C#1–O#3": -0.98, "C#1–O#4": 1.32}, "direction_of_C#1's_move": "88° from the c axis", "isotopes_in_r²SCAN": [{"change": "¹³C in place of ¹²C at C#1", "wavenumber_cm⁻¹": 1341, "shift_cm⁻¹": -40.2}], "by_method_cm⁻¹": {"r²SCAN": 1381, "HSE06": 1425, "PBEsol": 1373, "RPBE": 1359}, "methods'_range_as_%_of_their_mean": 4.7}, {"r²SCAN_wavenumber_cm⁻¹": 1050, "degeneracy": 1, "lies": "20% above the host's phonon bands", "motion": "It's mostly a motion of other atoms, with under a tenth of its kinetic energy on C#1.", "shares_of_its_kinetic_energy": {"O#4": 0.34, "O#3": 0.33, "O#2": 0.33}, "moves_for_a_longest_of_1": {"C#1": "-0.02 0.06 -0.03", "O#2": "-0.51 0.83 0.05", "O#3": "0.98 0.01 0.03", "O#4": "-0.46 -0.89 -0.01"}, "changes_of_bonds_with_those_moves": {"C#1–O#2": 0.91, "C#1–O#3": 1.0, "C#1–O#4": 1.04}, "by_method_cm⁻¹": {"r²SCAN": 1050, "HSE06": 1079, "PBEsol": 1038, "RPBE": 1034}, "methods'_range_as_%_of_their_mean": 4.4}], "light_atoms_in_r²SCAN": [{"atom": "C#1", "neighbours_Å": {"O#2": 1.291, "O#3": 1.298, "O#4": 1.302}, "principal_axes": [{"axis": "-0.72 0.69 0.02", "force_constant_eV/Å²": 68.0, "own_wavenumber_cm⁻¹": 1241, "quartiles_cm⁻¹": [860, 1410, 1410]}, {"axis": "0.69 0.72 0.04", "force_constant_eV/Å²": 64.9, "own_wavenumber_cm⁻¹": 1213, "quartiles_cm⁻¹": [860, 1380, 1380]}, {"axis": "-0.02 -0.05 1.00", "force_constant_eV/Å²": 23.8, "own_wavenumber_cm⁻¹": 735, "quartiles_cm⁻¹": [620, 820, 830]}]}], "bonds_by_method_Å": {"mean from C#1 to O#2, O#3 and O#4": {"r²SCAN": 1.297, "HSE06": 1.291, "PBEsol": 1.3, "RPBE": 1.304}}, "host_crystal": {"primitive_cell_Å": ["-4.7596 0.0000 0.0000", "2.3798 -4.1219 0.0000", "-2.3798 1.3740 4.3321"], "supercell_matrices": {"80 sites": [[-2, -2, 0], [-2, 0, 0], [0, 0, -2]]}}, "run_times": ["r²SCAN relaxation, force constants and local modes, in VASP, in the small cell (80 atoms): 3,715 s on 16 vCPUs (AMD EPYC).", "HSE06 relaxation and displacements, in VASP, in the small cell (80 atoms): 3,110 s on 32 vCPUs (AMD EPYC).", "PBEsol relaxation and displacements, in VASP, in the small cell (80 atoms): 1,170 s on 16 vCPUs (AMD EPYC).", "RPBE relaxation and displacements, in VASP, in the small cell (80 atoms): 1,244 s on 16 vCPUs (AMD EPYC).", "r²SCAN single point at another spin, in VASP, in the small cell, 2 runs (80 atoms): 200 to 397 s each on 16 vCPUs (AMD EPYC)."]}